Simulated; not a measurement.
{"material": "C2/c Ta₂O₅(111) on P2/c ScNbO₄(010)", "family": "junctions of semiconductors and insulators", "design": {"substrate": "ScNbO4", "film": "Ta2O5", "fit": 1}, "method": "One abrupt interface between two stoichiometric slabs in vacuum, at 0 K, with the film strained to the substrate. Indices are on the axes of each space group's standard setting. Each crystal was relaxed beforehand in r²SCAN+rVV10 in VASP. The learned potential PET-MAD ranked its faces and endings, and with D3 chose the arrangement, and but for magnetic metals and some other magnets set the film's thinning and inner displacements and each slab's far face, which DFT holds as they are. r²SCAN+rVV10 in our DFT code (PAW, 480 eV, dipole correction) relaxed up to 6 Å on each side of the interface, and the same atoms of each slab alone, for up to three pairs of endings. The values are those of the pair with the highest work of separation less the cost of its two cuts, which is the potential's less what the bare slabs gain in DFT. Band edges are those of the unstrained bulk crystals in HSE06, plus any spin–orbit shift from r²SCAN in VASP, lined up by the atoms' potentials in each slab's middle, and followed to the interface along any field there.", "check_against_measurements": {"summary": "The valence offsets were compared with published measurements on 103 pairs, whatever face was measured, and the conduction offsets on 40, many of them derived from measured gaps. They were 0.91 and 0.93 eV off (root mean square). Half of the valence offsets were within 0.38 eV, but 19 missed by over 1 eV, and the worst by 3.9 eV. Sorted afterwards, those with a face that is said to be made neutral by a partly filled plane, or with a warning of a field, did no better than predicting no change, and those with a gap of over 6 eV were about 1.2 eV off. The work and the dipole are unchecked. About a fifth of the library was added after this comparison: most of its magnets, ordered alloys and semimetals, every crystal of over 24 atoms, and those with Pr, Nd or a noble gas.", "properties": {"valence offset": {"bar": "missed, with a mean error in a change of 0.92 eV, against a bar of 0.35 and 1.76 for predicting no change", "least_change_taken_as_resolved": "0.95 eV"}, "conduction offset": {"bar": "missed, with a mean error in a change of 0.70 eV, against a bar of 0.35 and 1.42 for predicting no change", "least_change_taken_as_resolved": "0.95 eV"}}}, "known_limit": "Our DFT code often warns that a k-mesh, which is shifted off Γ, lacks the crystal's symmetry. For 107 bulk crystals with that warning, the HSE06 gaps were within 0.1 eV of VASP's. Its effect on the slabs is untested.", "warnings": ["This is the B form of Ta₂O₅, which is made under pressure, and not the form of usual films.", "Nothing tests how far the two crystals would react in time, or whether this interface could be grown. Other faces, endings or oxygen contents can give very different values."], "substrate": {"formula": "ScNbO4", "space_group": "P2/c", "lattice_lengths_A": [4.818, 5.673, 5.089], "face": "(010)", "cells_in_the_ending": 1, "outer_planes_before_relaxing": "O₂, Sc at 0.4 Å, Nb at 1.2 Å, O₂ at 1.6 Å", "on_the_relaxed_bare_face": "each element's outermost atom lies at a depth of 0.0 Å for O, 0.6 Å for Sc and 1.1 Å for Nb", "hse06_gap_eV": 5.14, "r2scan_rvv10_gap_without_spin_orbit_coupling_eV": 4.0, "spin_orbit_coupling_included": true, "bare_ionisation_energy_eV": 8.06, "bare_electron_affinity_eV": 2.92}, "film": {"formula": "Ta2O5", "space_group": "C2/c", "lattice_lengths_A": [12.798, 4.838, 5.511], "face": "(111)", "cells_in_the_ending": 1, "outer_planes_before_relaxing": "O₂, Ta₂O₂ at 0.8 Å, O₂ at 1.3 Å, Ta₂O₂ at 1.9 Å", "on_the_relaxed_bare_face": "each element's outermost atom lies at a depth of 0.0 Å for O and 0.9 Å for Ta", "note": "The lattice lengths are the unstrained crystal's, and the bare levels the strained film's.", "hse06_gap_eV": 4.69, "r2scan_rvv10_gap_without_spin_orbit_coupling_eV": 3.68, "spin_orbit_coupling_included": true, "bare_ionisation_energy_eV": 8.39, "bare_electron_affinity_eV": 3.7}, "fit": "1 cell of Ta₂O₅(111) on 2 of ScNbO₄(010), with [1-10] along [101], in 49.0 Å² and 180 atoms; the film is strained by +1.4% and −3.5% in the plane and +0.0% along its normal", "values": {"valence_offset_eV": 0.23, "conduction_offset_eV": -0.22, "work_of_separation_J_per_m2": 1.23, "shortest_distance_across_A": 2.05, "interface_dipole_eV": 0.56, "alignment": "straddling (type I), with the lower conduction edge in Ta₂O₅ and the higher valence edge in Ta₂O₅"}, "standard_errors": {}, "definitions": {"valence_offset_eV": "The film's valence edge less the substrate's.", "conduction_offset_eV": "The film's conduction edge less the substrate's.", "work_of_separation_J_per_m2": "The energy to part the interface into two relaxed slabs, with the film still strained.", "shortest_distance_across_A": "The shortest distance between an atom of the substrate and one of the film.", "interface_dipole_eV": "How far joining raises the film's levels against the substrate's, from where a common vacuum level puts them."}, "search": ["the learned potential PET-MAD, with D3's dispersion, relaxed 32 placings, and has a work of separation of 1.19 J/m² for this one", "ScNbO₄ ends, before relaxing and in one cell of its face, in O₂, Sc at 0.4 Å, Nb at 1.2 Å, O₂ at 1.6 Å", "Ta₂O₅ ends, before relaxing and in one cell of its face, in O₂, Ta₂O₂ at 0.8 Å, O₂ at 1.3 Å, Ta₂O₂ at 1.9 Å"], "other_endings": [], "bonding": "shortest distance across 2.05 Å (Ta–O, the film's atom first); contacts within 1.17 times their covalent radii and 0.7 Å of both atoms' shortest: Ta–O 4.1 per nm² at 2.05–2.14 Å, O–Sc 6.1 per nm² at 2.08–2.29 Å", "structure": {"cell_A": [[-4.716, 5.088, 0.0], [-4.919, -5.088, 0.0], [0.0, 0.0, 56.0]], "symbols": "O O Sc Nb O O O O Nb Sc O O O O Sc Nb O O O O Nb Sc O O O O Sc Nb O O O O Nb Sc O O O O Sc Nb O O O O Nb Sc O O O O Sc Nb O O O O Nb Sc O O O O Sc Nb O O O O Nb Sc O O O O Sc Nb O O O O Nb Sc O O O O Sc Nb O O O O Nb Sc O O O O O Ta O Ta O O Ta O Ta O O O O O O Ta O Ta O O Ta O Ta O O O O O O Ta O Ta O O Ta O Ta O O O O O O Ta O Ta O O Ta O Ta O O O O O O Ta O Ta O O Ta O Ta O O O O O O Ta O Ta O O Ta O Ta O O O", "substrate_atoms": 96, "positions_from_the_learned_potential_A": [[-8.39, -0.25, 7.03], [-6.12, -2.28, 7.03], [-4.8, 1.28, 7.69], [-7.26, -1.26, 8.09], [-3.46, 2.3, 8.67], [-1.32, 0.25, 8.67], [-6.19, -2.28, 9.81], [-8.31, -0.26, 9.81], [-2.38, 1.28, 10.31], [-4.84, -1.27, 11.0], [-1.13, 0.46, 11.44], [-3.64, 2.09, 11.44], [-8.51, -0.47, 12.69], [-6.0, -2.07, 12.69], [-4.79, 1.27, 13.09], [-7.25, -1.27, 13.85], [-3.42, 2.23, 14.29], [-1.35, 0.31, 14.29], [-6.22, -2.23, 15.48], [-8.29, -0.31, 15.48], [-2.38, 1.27, 15.93], [-4.84, -1.27, 16.69], [-1.13, 0.47, 17.08], [-3.64, 2.07, 17.08], [-8.51, -0.47, 18.37], [-6.0, -2.07, 18.37], [-4.79, 1.27, 18.76], [-7.25, -1.27, 19.52], [-3.42, 2.23, 19.97], [-1.35, 0.31, 19.97], [-6.22, -2.23, 21.16], [-8.29, -0.31, 21.16], [-2.38, 1.27, 21.6], [-4.84, -1.27, 22.36], [-1.13, 0.47, 22.75], [-3.64, 2.07, 22.75], [-8.52, -0.46, 24.03], [-5.99, -2.07, 24.03], [-4.78, 1.27, 24.38], [-7.25, -1.26, 25.18], [-3.45, 2.24, 25.58], [-1.43, 0.35, 25.57], [-6.31, -2.2, 26.81], [-8.27, -0.23, 26.77], [-2.57, 1.28, 27.25], [-4.82, -1.61, 27.96], [-1.18, 0.62, 28.2], [-3.87, 2.11, 28.36], [-3.58, -0.25, 7.03], [-6.02, 2.81, 7.03], [-4.9, -3.81, 7.69], [-2.44, -1.26, 8.09], [-3.56, -2.78, 8.67], [-6.14, 0.25, 8.67], [-6.09, 2.81, 9.81], [-3.5, -0.26, 9.81], [-7.2, 1.28, 10.31], [-4.74, 3.82, 11.0], [-5.95, 0.46, 11.44], [-3.74, -3.0, 11.44], [-3.69, -0.47, 12.69], [-5.9, 3.02, 12.69], [-4.89, -3.82, 13.09], [-2.43, -1.27, 13.85], [-3.52, -2.86, 14.29], [-6.17, 0.31, 14.29], [-6.11, 2.86, 15.48], [-3.47, -0.31, 15.48], [-7.2, 1.27, 15.93], [-4.74, 3.82, 16.69], [-5.95, 0.47, 17.08], [-3.74, -3.02, 17.08], [-3.69, -0.47, 18.37], [-5.9, 3.02, 18.37], [-4.89, -3.82, 18.76], [-2.43, -1.27, 19.52], [-3.52, -2.86, 19.97], [-6.17, 0.31, 19.97], [-6.11, 2.86, 21.16], [-3.47, -0.31, 21.16], [-7.2, 1.27, 21.6], [-4.74, 3.82, 22.36], [-5.95, 0.47, 22.75], [-3.74, -3.02, 22.75], [-3.7, -0.49, 24.04], [-5.91, 3.01, 24.03], [-4.89, -3.81, 24.46], [-2.42, -1.27, 25.19], [-3.52, -2.84, 25.7], [-6.12, 0.32, 25.6], [-6.04, 2.93, 26.87], [-3.52, -0.38, 26.9], [-7.02, 1.29, 27.26], [-4.69, 4.11, 28.05], [-5.96, 0.21, 28.5], [-3.46, -3.06, 28.43], [-0.87, 0.12, 48.97], [-3.26, 2.0, 48.77], [-5.56, -2.15, 48.3], [-4.52, -3.73, 48.11], [-7.87, -0.1, 48.14], [-1.81, -1.13, 47.91], [-2.92, -2.49, 48.52], [-5.28, 0.51, 47.57], [-6.46, -0.83, 47.17], [-5.16, 3.18, 46.98], [-3.84, 1.73, 47.15], [-2.84, -0.1, 46.76], [-4.96, -3.99, 46.39], [-7.23, -2.51, 46.17], [-4.93, -1.48, 45.62], [-7.11, 0.03, 45.46], [-4.45, 1.16, 44.97], [-3.47, -0.6, 44.69], [-2.22, -2.12, 44.76], [-5.85, -3.06, 44.7], [-1.92, 0.52, 44.34], [-4.3, 3.82, 44.22], [-5.42, 2.41, 43.77], [-4.29, -3.66, 43.77], [-7.81, -0.05, 43.75], [-6.75, -1.92, 43.42], [-4.09, -0.8, 43.0], [-6.23, 0.75, 42.85], [-3.96, 1.79, 42.28], [-6.11, 3.34, 42.14], [-8.36, -0.62, 41.72], [-7.33, -2.44, 41.43], [-1.19, 1.16, 41.44], [-4.78, 0.12, 41.39], [-5.89, -1.27, 40.91], [-3.48, -3.08, 40.93], [-4.59, -4.47, 40.45], [-3.26, -0.42, 40.4], [-2.04, -1.91, 40.41], [-5.72, 1.36, 40.12], [-3.06, 2.49, 39.7], [-5.2, 4.04, 39.55], [-7.85, -0.01, 38.98], [-5.28, -3.55, 38.84], [-2.62, -2.42, 38.42], [-6.3, 0.85, 38.13], [-5.08, -0.64, 38.14], [-3.75, 3.41, 38.09], [-4.87, 2.02, 37.61], [-2.45, 0.21, 37.63], [-3.56, -1.18, 37.15], [-7.15, -2.22, 37.1], [-5.93, -3.71, 37.11], [-4.7, 4.65, 36.82], [-6.96, 0.69, 36.4], [-4.38, -2.85, 36.25], [-2.11, -1.81, 35.68], [-4.25, -0.26, 35.54], [-1.59, 0.86, 35.12], [-5.23, 4.1, 34.85], [-4.02, 2.62, 34.81], [-7.68, 1.63, 34.79], [-8.75, 0.21, 34.3], [-6.33, -1.6, 34.35], [-2.48, 2.08, 33.83], [-6.14, 1.13, 33.82], [-4.92, -0.35, 33.83], [-3.9, -2.25, 33.44], [-1.15, -1.17, 33.1], [-3.34, 0.41, 32.99], [-5.94, -3.66, 32.35], [-3.24, 2.96, 32.18], [-5.63, -0.87, 31.99], [-4.45, -2.69, 31.48], [-8.05, 0.91, 31.19], [-1.75, -0.3, 31.47], [-3.06, -1.51, 31.04], [-5.45, 1.48, 30.69], [-6.49, -0.11, 30.46], [-5.28, 4.05, 30.24], [-3.83, 2.45, 30.49], [-2.65, 1.01, 30.38], [-5.4, -1.95, 29.91], [-7.9, -1.09, 29.57]], "relaxed_positions_A": [[-8.39, -0.25, 7.03], [-6.12, -2.28, 7.03], [-4.8, 1.28, 7.69], [-7.26, -1.26, 8.09], [-3.46, 2.3, 8.67], [-1.32, 0.25, 8.67], [-6.19, -2.28, 9.81], [-8.31, -0.26, 9.81], [-2.38, 1.28, 10.31], [-4.84, -1.27, 11.0], [-1.13, 0.46, 11.44], [-3.64, 2.09, 11.44], [-8.51, -0.47, 12.69], [-6.0, -2.07, 12.69], [-4.79, 1.27, 13.09], [-7.25, -1.27, 13.85], [-3.42, 2.23, 14.29], [-1.35, 0.31, 14.29], [-6.22, -2.23, 15.48], [-8.29, -0.31, 15.48], [-2.38, 1.27, 15.93], [-4.84, -1.27, 16.69], [-1.13, 0.47, 17.08], [-3.64, 2.07, 17.08], [-8.51, -0.47, 18.37], [-6.0, -2.07, 18.37], [-4.79, 1.27, 18.76], [-7.25, -1.27, 19.52], [-3.42, 2.23, 19.97], [-1.35, 0.31, 19.97], [-6.22, -2.23, 21.16], [-8.29, -0.31, 21.16], [-2.38, 1.27, 21.6], [-4.84, -1.27, 22.36], [-1.13, 0.47, 22.75], [-3.64, 2.07, 22.75], [-8.52, -0.46, 24.03], [-6.0, -2.07, 24.04], [-4.78, 1.27, 24.38], [-7.25, -1.26, 25.19], [-3.45, 2.24, 25.59], [-1.43, 0.35, 25.58], [-6.31, -2.2, 26.81], [-8.27, -0.24, 26.78], [-2.56, 1.28, 27.25], [-4.81, -1.63, 27.97], [-1.16, 0.64, 28.21], [-3.88, 2.11, 28.36], [-3.58, -0.25, 7.03], [-6.02, 2.81, 7.03], [-4.9, -3.81, 7.69], [-2.44, -1.26, 8.09], [-3.56, -2.78, 8.67], [-6.14, 0.25, 8.67], [-6.09, 2.81, 9.81], [-3.5, -0.26, 9.81], [-7.2, 1.28, 10.31], [-4.74, 3.82, 11.0], [-5.95, 0.46, 11.44], [-3.74, -3.0, 11.44], [-3.69, -0.47, 12.69], [-5.9, 3.02, 12.69], [-4.89, -3.82, 13.09], [-2.43, -1.27, 13.85], [-3.52, -2.86, 14.29], [-6.17, 0.31, 14.29], [-6.11, 2.86, 15.48], [-3.47, -0.31, 15.48], [-7.2, 1.27, 15.93], [-4.74, 3.82, 16.69], [-5.95, 0.47, 17.08], [-3.74, -3.02, 17.08], [-3.69, -0.47, 18.37], [-5.9, 3.02, 18.37], [-4.89, -3.82, 18.76], [-2.43, -1.27, 19.52], [-3.52, -2.86, 19.97], [-6.17, 0.31, 19.97], [-6.11, 2.86, 21.16], [-3.47, -0.31, 21.16], [-7.2, 1.27, 21.6], [-4.74, 3.82, 22.36], [-5.95, 0.47, 22.75], [-3.74, -3.02, 22.75], [-3.7, -0.49, 24.05], [-5.91, 3.01, 24.04], [-4.89, -3.81, 24.46], [-2.43, -1.27, 25.2], [-3.52, -2.84, 25.71], [-6.12, 0.32, 25.61], [-6.03, 2.92, 26.87], [-3.51, -0.39, 26.92], [-7.01, 1.27, 27.27], [-4.71, 4.11, 28.05], [-5.95, 0.19, 28.5], [-3.44, -3.08, 28.46], [-0.87, 0.11, 48.97], [-3.26, 1.99, 48.77], [-5.56, -2.15, 48.31], [-4.52, -3.74, 48.11], [-7.88, -0.11, 48.15], [-1.81, -1.14, 47.91], [-2.92, -2.5, 48.52], [-5.28, 0.51, 47.58], [-6.46, -0.84, 47.17], [-5.16, 3.18, 46.98], [-3.84, 1.72, 47.16], [-2.84, -0.11, 46.77], [-4.97, -4.0, 46.4], [-7.23, -2.52, 46.18], [-4.93, -1.48, 45.63], [-7.11, 0.03, 45.46], [-4.45, 1.15, 44.97], [-3.47, -0.6, 44.69], [-2.22, -2.12, 44.77], [-5.85, -3.07, 44.71], [-1.92, 0.51, 44.34], [-4.3, 3.81, 44.23], [-5.42, 2.41, 43.78], [-4.29, -3.66, 43.77], [-7.81, -0.06, 43.76], [-6.75, -1.93, 43.42], [-4.09, -0.8, 43.0], [-6.23, 0.74, 42.86], [-3.96, 1.78, 42.29], [-6.11, 3.33, 42.15], [-8.36, -0.63, 41.72], [-7.33, -2.45, 41.43], [-1.19, 1.15, 41.44], [-4.78, 0.11, 41.39], [-5.89, -1.27, 40.91], [-3.48, -3.09, 40.93], [-4.59, -4.48, 40.45], [-3.26, -0.42, 40.4], [-2.04, -1.91, 40.42], [-5.72, 1.36, 40.12], [-3.06, 2.48, 39.7], [-5.2, 4.03, 39.56], [-7.85, -0.02, 38.99], [-5.28, -3.56, 38.85], [-2.62, -2.43, 38.42], [-6.3, 0.84, 38.13], [-5.08, -0.65, 38.14], [-3.75, 3.4, 38.09], [-4.87, 2.01, 37.61], [-2.45, 0.2, 37.63], [-3.56, -1.19, 37.15], [-7.15, -2.23, 37.1], [-5.93, -3.71, 37.12], [-4.7, 4.64, 36.82], [-6.96, 0.68, 36.4], [-4.38, -2.86, 36.26], [-2.11, -1.82, 35.69], [-4.25, -0.27, 35.55], [-1.59, 0.86, 35.12], [-5.23, 4.09, 34.85], [-4.02, 2.61, 34.81], [-7.68, 1.64, 34.78], [-8.74, 0.2, 34.31], [-6.33, -1.61, 34.35], [-2.48, 2.07, 33.82], [-6.14, 1.14, 33.82], [-4.93, -0.35, 33.83], [-3.89, -2.26, 33.45], [-1.15, -1.17, 33.1], [-3.34, 0.4, 32.99], [-5.94, -3.66, 32.37], [-3.22, 2.96, 32.17], [-5.61, -0.88, 32.0], [-4.45, -2.7, 31.49], [-8.04, 0.9, 31.22], [-1.75, -0.3, 31.47], [-3.06, -1.52, 31.04], [-5.44, 1.46, 30.69], [-6.49, -0.12, 30.46], [-5.3, 4.04, 30.23], [-3.84, 2.45, 30.48], [-2.64, 1.02, 30.38], [-5.41, -1.97, 29.92], [-7.91, -1.08, 29.57]], "largest_force_eV_per_A": 0.012}, "run_times": ["structure search with the learned potential PET-MAD and D3 (180 atoms): 451 s on 16 vCPUs (AMD EPYC).", "r²SCAN+rVV10 potentials and edges of a bulk crystal in our DFT code, 2 runs (12 to 14 atoms): 5 to 9 s each on 16 vCPUs (AMD EPYC, Intel Xeon).", "HSE06 band edges of a bulk crystal in our DFT code, 2 runs (12 to 14 atoms): 7 to 10 s each on 16 vCPUs (AMD EPYC).", "r²SCAN+rVV10 relaxation of a slab in our DFT code, 3 runs (84 to 180 atoms): 42 to 457 s each on 16 vCPUs (Intel Xeon).", "r²SCAN+rVV10 single point of a slab in our DFT code, 3 runs (84 to 180 atoms): 67 to 207 s each on 16 vCPUs (AMD EPYC, Intel Xeon)."]}